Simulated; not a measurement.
{"material": "amorphous Si₅₁Mg₂₈Y₂₁ oxynitride with 28% N", "family": "silicate, aluminate and oxynitride glasses", "design": {"Al": 0, "Mg": 28, "Sr": 0, "La": 0, "Y": 21, "Sc": 0, "Ta": 0, "Ti": 0, "nitrogen": 28}, "nominal_atomic_percent": {"Si": 21.1, "Mg": 11.59, "Y": 8.69, "O": 42.21, "N": 16.41}, "method": "One small cell of this glass, which a learned potential quenched from the melt. r²SCAN in the DFT code relaxed the atoms without spin, in a cell whose volume the potential had set, and HSE06 was run on the result. A gap lies between a cell's highest filled and lowest empty levels at Γ, so tail and defect states count. The formation energy is from the elements' crystals and O₂ and N₂ molecules, with no correction. The quench is many orders of magnitude faster than any real melt's, and the glass has no hydrogen or pores, so a deposited film may be denser or lighter. This composition may crystallise, unmix or lose nitrogen when it is really melted.", "check_against_measurements": "None of these values has been checked against measurements.", "atoms_in_the_cell": {"Mg": 9, "N": 13, "O": 34, "Si": 17, "Y": 7}, "shows_crystalline_order": false, "formation_energy_ev_per_atom": -2.571, "r2scan_gap_ev": 3.448, "hse06_gap_ev": 4.336, "relaxation": {"converged": true, "steps": 7, "energy_change_ev": -0.162, "largest_force_left_ev_per_angstrom": 0.021}, "structure_from_the_learned_potential": {"cubic_cell_side_angstrom": 10.002, "positions_angstrom": {"Mg": [[5.134, 7.495, 1.553], [8.374, 7.956, 0.566], [9.377, 2.42, 7.979], [5.459, 5.471, 4.427], [6.876, 8.692, 4.461], [5.724, 0.423, 1.455], [0.133, 3.306, 1.149], [3.191, 2.299, 9.264], [9.965, 7.254, 5.883]], "N": [[7.872, 3.778, 7.543], [8.431, 6.412, 9.037], [1.098, 6.193, 0.404], [8.508, 8.627, 5.73], [7.0, 4.294, 0.234], [3.492, 4.162, 3.736], [4.932, 3.364, 8.407], [3.491, 6.196, 1.609], [3.141, 8.148, 8.506], [9.476, 1.649, 0.005], [0.089, 1.061, 5.259], [0.686, 9.121, 9.164], [0.854, 6.652, 7.64]], "O": [[4.624, 9.122, 0.387], [9.008, 5.178, 1.868], [5.955, 7.188, 5.315], [4.03, 0.77, 8.225], [9.853, 7.828, 1.943], [7.4, 1.766, 1.844], [6.946, 6.832, 1.473], [6.39, 3.96, 5.417], [2.188, 3.738, 0.811], [3.869, 2.293, 5.783], [4.817, 1.26, 3.233], [8.825, 3.421, 4.819], [4.724, 2.43, 0.866], [5.462, 8.874, 2.989], [3.169, 5.236, 8.957], [8.212, 0.99, 7.249], [9.746, 4.319, 9.207], [2.091, 0.965, 0.519], [8.448, 5.841, 5.838], [3.554, 4.826, 6.431], [7.163, 0.772, 4.953], [5.673, 8.942, 7.749], [5.353, 6.106, 7.719], [7.478, 9.614, 0.558], [6.753, 1.764, 9.385], [0.684, 2.628, 2.987], [2.851, 9.723, 2.805], [3.567, 6.731, 4.257], [1.268, 5.817, 3.133], [1.643, 8.685, 6.384], [1.508, 3.274, 5.43], [1.344, 1.719, 8.162], [4.04, 9.574, 5.248], [6.535, 4.677, 2.905]], "Si": [[2.597, 5.306, 0.45], [4.394, 9.242, 8.736], [0.126, 5.99, 8.958], [8.058, 4.718, 8.919], [8.625, 0.313, 5.802], [7.947, 1.145, 0.428], [0.826, 0.774, 9.454], [5.814, 3.084, 9.828], [0.24, 2.574, 4.555], [3.135, 3.665, 5.323], [1.524, 8.179, 7.975], [7.921, 4.321, 5.947], [7.312, 5.271, 1.643], [2.945, 5.706, 3.187], [0.267, 6.288, 1.935], [4.363, 4.86, 7.907], [4.233, 9.764, 3.661]], "Y": [[5.968, 1.626, 7.136], [2.908, 2.224, 2.353], [6.635, 2.533, 3.677], [2.241, 0.799, 6.272], [3.978, 7.53, 6.258], [7.185, 7.359, 7.177], [2.189, 8.603, 0.924]]}}, "structure_relaxed_by_dft": {"cubic_cell_side_angstrom": 10.002, "positions_angstrom": {"Mg": [[5.18, 7.482, 1.505], [8.465, 7.976, 0.504], [9.361, 2.398, 7.96], [5.51, 5.549, 4.423], [6.873, 8.718, 4.441], [5.73, 0.411, 1.477], [0.126, 3.334, 1.128], [3.188, 2.271, 9.245], [9.945, 7.295, 5.867]], "N": [[7.897, 3.79, 7.515], [8.467, 6.406, 9.011], [1.112, 6.187, 0.404], [8.474, 8.677, 5.725], [7.021, 4.29, 0.214], [3.525, 4.125, 3.714], [4.948, 3.353, 8.401], [3.527, 6.171, 1.6], [3.087, 8.17, 8.598], [9.468, 1.65, 0.037], [0.045, 1.12, 5.309], [0.591, 9.078, 9.213], [0.879, 6.643, 7.615]], "O": [[4.637, 9.134, 0.404], [9.031, 5.134, 1.866], [5.936, 7.243, 5.334], [4.016, 0.764, 8.246], [9.826, 7.788, 1.978], [7.375, 1.746, 1.893], [7.001, 6.843, 1.427], [6.416, 4.039, 5.387], [2.186, 3.727, 0.789], [3.942, 2.283, 5.771], [4.76, 1.233, 3.218], [8.856, 3.489, 4.808], [4.727, 2.461, 0.882], [5.454, 8.857, 2.987], [3.194, 5.216, 8.947], [8.18, 0.961, 7.286], [9.767, 4.304, 9.189], [2.086, 0.928, 0.509], [8.442, 5.89, 5.842], [3.583, 4.818, 6.414], [7.122, 0.855, 4.997], [5.626, 8.928, 7.766], [5.357, 6.11, 7.726], [7.497, 9.604, 0.585], [6.731, 1.734, 9.429], [0.696, 2.648, 2.986], [2.828, 9.67, 2.8], [3.594, 6.701, 4.26], [1.298, 5.809, 3.125], [1.614, 8.745, 6.447], [1.576, 3.201, 5.427], [1.313, 1.661, 8.169], [4.0, 9.552, 5.232], [6.521, 4.714, 2.865]], "Si": [[2.616, 5.297, 0.436], [4.366, 9.242, 8.768], [0.152, 5.974, 8.94], [8.08, 4.721, 8.901], [8.586, 0.351, 5.812], [7.945, 1.14, 0.477], [0.794, 0.74, 9.476], [5.822, 3.081, 9.83], [0.236, 2.603, 4.555], [3.189, 3.645, 5.309], [1.489, 8.181, 8.007], [7.943, 4.367, 5.929], [7.337, 5.278, 1.613], [2.984, 5.682, 3.178], [0.271, 6.264, 1.939], [4.388, 4.849, 7.891], [4.205, 9.723, 3.648]], "Y": [[5.974, 1.578, 7.153], [2.887, 2.195, 2.32], [6.502, 2.582, 3.691], [2.193, 0.842, 6.238], [3.957, 7.532, 6.283], [7.193, 7.392, 7.162], [2.188, 8.564, 0.907]]}}, "run_times": ["a learned potential's quench at 7 K/ps in LAMMPS, 4 melts to a run, 4 runs (399 to 403 atoms): 4,473 to 4,712 s each on 4 vCPUs (AMD EPYC).", "a learned potential's quench of 6 small cells in LAMMPS (80 atoms): 290 s on 4 vCPUs (AMD EPYC).", "r²SCAN relaxation, 6 runs (79 to 80 atoms): 28 to 66 s each on 16 vCPUs (Intel Xeon).", "r²SCAN single point, 6 runs (79 to 80 atoms): 10 to 11 s each on 16 vCPUs (Intel Xeon).", "HSE06 single point, 6 runs (79 to 80 atoms): 19 to 40 s each on 16 vCPUs (Intel Xeon)."]}